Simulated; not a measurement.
{"series": "Pairs of N on a site of O with a defect on a site of Y in bixbyite Y2O3, at the charge 0", "what_changes": "the partner", "about": "These values are gathered from the members' own records, and the series may have further members that aren't given here. A pair of members is compared in the methods that have both. The methods disagree on it if two put it in opposite orders, each by more than any stated margin, and it's otherwise too close to tell if one is within that margin. Signs are counted likewise. A percentage is null where the mean size is within the margin. Agreement between methods doesn't show that they're right.", "quantities": [{"quantity": "the relaxation volume, in Å³", "methods_and_checks": ["Plane-wave PAW DFT, from supercells' stresses, with each method on its own lattice. Against measurements, and as a share of their mean size, HSE06 missed the volumes of 12 dopants in Si, Ge, GaAs and diamond by 20% on average, the pressure shifts of 16 levels in Si, Ge, GaAs and InP by 19%, and the traceless dipoles of 6 defects in Si and diamond by 26%, with every clear sign right. Most of those levels' shifts are largely the band's own. No other host was checked, and so no oxide or nitride."], "members": [{"member": "Al on a site of Y", "HSE06": -10.0, "DD-r²SCAN": -10.2, "r²SCAN": -10.3}, {"member": "Ge on a site of Y", "HSE06": -9.1, "DD-r²SCAN": -9.6, "r²SCAN": -9.3}, {"member": "Hf on a site of Y", "HSE06": -5.6, "DD-r²SCAN": -5.7, "r²SCAN": -5.9}, {"member": "Si on a site of Y", "HSE06": -12.4, "DD-r²SCAN": -12.9, "r²SCAN": -12.8}, {"member": "a vacancy of Y", "HSE06": 4.8, "DD-r²SCAN": 4.2, "r²SCAN": 4.1}], "agreement": {"margin": 0.7, "all methods": {"on_each_member's_sign": {"agree": 5, "disagree": 0}, "on_each_pair's_order": {"agree": 9, "disagree": 0, "too_close_to_tell": 1}}, "DD-r²SCAN against HSE06": {"on_each_member's_sign": {"agree": 5, "disagree": 0}, "on_each_pair's_order": {"agree": 9, "disagree": 0, "too_close_to_tell": 1}, "mean_difference": -0.38, "mean_absolute_difference_as_percent_of_the_mean_size": 4.5, "mean_absolute_difference_in_changes_between_members_as_percent_of_their_mean_size": 3.4}, "r²SCAN against HSE06": {"on_each_member's_sign": {"agree": 5, "disagree": 0}, "on_each_pair's_order": {"agree": 10, "disagree": 0}, "mean_difference": -0.38, "mean_absolute_difference_as_percent_of_the_mean_size": 4.5, "mean_absolute_difference_in_changes_between_members_as_percent_of_their_mean_size": 2.8}}}]}